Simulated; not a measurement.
{"reaction": "SiCl2(CH3)2 + HCl → SiCl3CH3 + CH4", "what": "Protolysis in the gas: the Cl of HCl takes the place of CH3 on Si, and that leaves with its H.", "about": "One reaction of two uncharged molecules in the gas. The first is a precursor for atomic layer or chemical vapour deposition, a fragment of one or the product of its earlier exchanges, and the other a co-reactant, etchant, by-product or radical that it may meet. Such reactions run where doses overlap, and are only analogues of those on a surface. The reaction was listed by rule, so the same pair may react faster in another way, and its molecules may never have been made. Each is taken as a monomer, though some, such as BH3 and many of Al's, dimerise. Formulas show which atoms are joined, and no multiple bonds.", "method": {"program": "PySCF 2.15.1, in Gaussian basis sets with density fitting. Elements beyond Kr have scalar-relativistic core potentials, and lighter ones no relativity.", "search": "The learned potential OrbMol-v2 searched each molecule's shapes, conformers and spins. It sought the path from random guesses with the bonds half made, and by drawing the free molecules together, and followed each saddle down on both sides. Isomers of one complex are taken to interconvert freely.", "structures": "The lowest few forms of each molecule and the lowest path's saddles were relaxed in ωB97X-D3(BJ), in def2-TZVP with def2-SVP on C and H. So were that path's intermediates, and the reactants' complex and the deepest one where the potential binds them by over 34 kJ/mol, in one whole spin. That functional also gave the harmonic vibrations (by finite differences), the dipoles, the Mayer bond orders and the Hirshfeld charges, whose free atoms are spherical, spin-restricted Hartree–Fock ones.", "energies": "Single points on those structures in def2-TZVPD, with no counterpoise correction. ωB97M-V is the main method, and each molecule has the spin that is lowest in it. Open shells are unrestricted, and so is a singlet saddle, pair's complex or molecule with a partly filled d shell, where ωB97X-D3(BJ) finds that lower. Those states were tested for stability only in that functional, from which the others start. The d⁰ molecules of Cr, Ru and Os were tested too, unless a doubt says otherwise, but are taken as open shells only where all four functionals prefer that by 8 kJ/mol or more, since exact exchange favours it. Other singlet molecules are restricted and untested. r²SCAN has no exact exchange, and usually puts barriers too low. Spin–orbit coupling is left out, but for the levels of free O, OH and halogen atoms, which are from separate first-order PBE0 runs in our DFT code.", "CCSD(T)": "On restricted Hartree–Fock orbitals with a frozen core, in def2-TZVPP, plus MP2's change on going to def2-QZVPP. It isn't extrapolated to a complete basis. Transition metals' outer s and p shells, and the d shells of Ga to Br and In to I, are correlated in these valence bases with no counterpoise correction, which overbinds their saddles and complexes (by up to 26 kJ/mol, or 39%, in a few tests in MP2).", "thermal_terms": "Ideal gases at 1 bar, of rigid rotors with unscaled harmonic vibrations, each in one conformer. The entropy of modes under about 100 cm⁻¹ is damped by Grimme's formula. All the methods share these terms.", "rates": "Transition-state theory from the free reactants over each saddle, with Eckart's tunnelling. That is in series with their meeting, as hard spheres 5 Å across, and with the products' parting, by detailed balance with such a meeting (or for a single product, with its falling apart at kT/h). They're forward rates, in the limit of high pressure, with any complex in a steady state. An error of 10 kJ/mol changes one eightfold at 300 °C. The shared entropies' error can be tenfold too, and isn't in the spread."}, "known_errors": ["Against measurements on small molecules, ωB97M-V missed three of our five marks. Its reaction enthalpies are off by 7 kJ/mol on average (8%) in 27 cases with no transition metal, which passed, and by 20 (24%) in 14 with one, which missed. Its 16 rates of abstraction are off threefold on average, which passed. Its 12 other rates are off twentyfold, and their changes between like cases by 106%, which missed. The worst are its only two of transition metals: Ti(NMe2)4 with NH3 is ten million times too slow, for no known reason, and Fe(CO)4 with H2, which changes spin, 20,000 times too fast. Its 20 activation energies are off by 7 kJ/mol (42%), which missed. In that order CCSD(T), which lacks that Ti case, is off by 6%, 16%, elevenfold, eightfold and 21%. Four more cases have no calculated rate. Nearly all the rates are of silanes and germanes, and none is of Mo, W, Ru, Rh or Ir, nor of an exchange between centres, a silylation, an addition to an oxo or a transfer of O.", "In 47 random cases with a rate, most of them small, a separate search from other random starts gave one over ten times higher in 1 (2%), by 300,000 times, and over ten times lower in 2.", "DFT refines only the potential's lowest saddle for a stage, unless that fails. "], "molecules": {"SiCl2(CH3)2": {"spin": "singlet", "reacting_bonds": ["Si–C 1.85 Å, order 1.16"], "charges_e": ["Si +0.38"], "dipole_D": 2.48, "symmetry_number": 2}, "HCl": {"spin": "singlet", "reacting_bonds": ["H–Cl 1.28 Å, order 0.99"], "dipole_D": 1.26, "symmetry_number": 1}, "SiCl3CH3": {"spin": "singlet", "reacting_bonds": ["Si–Cl 2.04 Å, order 1.21"], "charges_e": ["Si +0.36"], "dipole_D": 2.03, "symmetry_number": 3}, "CH4": {"spin": "singlet", "reacting_bonds": ["H–C 1.10 Å, order 1.00"], "dipole_D": 0.0, "symmetry_number": 12}}, "reaction_enthalpy_at_298_K_kJ_mol": {"ωB97M-V": -84.9, "PW6B95-D3(BJ)": -89.2, "PBE0-D3(BJ)": -84.1, "r²SCAN-D4": -88.8, "CCSD(T)": -83.8, "range": "5.4 kJ/mol, 6% of their mean size", "signs": "agree"}, "of_which_zero_point_kJ_mol": 7.3, "reaction_entropy_at_298_K_J_mol_K": -9.8, "ωB97M-V_reaction_free_energy_at_1_bar_kJ_mol": {"100 °C": -81.1, "200 °C": -79.9, "300 °C": -78.4, "400 °C": -76.8}, "paths": [{"whole_spin": "singlet", "tries": 192, "path": "The lowest found. A lower one may exist.", "stages": [{"saddle_between": "the reactants' complex and the products' complex, by descents in DFT", "imaginary_mode_cm-1": "513i", "enthalpy_over_the_free_reactants_at_298_K_kJ_mol": {"ωB97M-V": 184.3, "PW6B95-D3(BJ)": 177.1, "PBE0-D3(BJ)": 168.8, "r²SCAN-D4": 166.7, "CCSD(T)": 196.0, "range": "29.3 kJ/mol, 16% of their mean size", "signs": "agree"}, "of_which_zero_point_kJ_mol": 4.9, "entropy_at_298_K_J_mol_K": -144.0, "parting": ["Si–C 2.13 Å, order 0.64", "H–Cl 1.74 Å, order 0.31"], "forming": ["Si–Cl 2.54 Å, order 0.54", "H–C 1.24 Å, order 0.50"], "other_bonds_between_the_two": ["Si–H 1.81 Å, order 0.17"], "charge_on_the_first_reactants_atoms_e": 0.21, "structure_Å": "C 0.00 0.00 0.00; H 0.19 -0.87 -0.64; H 0.71 0.81 -0.21; H -1.02 0.35 -0.21; Si 0.12 -0.51 1.77; C -1.52 -0.15 3.09; H -2.49 -0.61 3.32; H -1.71 0.88 2.75; H -0.91 -0.19 4.00; Cl 1.06 1.18 2.61; Cl 1.35 -1.95 2.48; Cl -1.48 -2.36 1.09; H -1.52 -1.08 2.27"}]}], "rates": {"°C": [100, 200, 300, 400], "log10_rate_constant_cm3_per_molecule_and_s": {"ωB97M-V": [-39.7, -34.1, -30.4, -27.9], "PW6B95-D3(BJ)": [-38.7, -33.3, -29.8, -27.3], "PBE0-D3(BJ)": [-37.5, -32.4, -29.0, -26.7], "r²SCAN-D4": [-37.2, -32.2, -28.8, -26.5], "CCSD(T)": [-41.3, -35.4, -31.5, -28.8], "range": [4.1, 3.2, 2.7, 2.3]}, "ωB97M-V_log10_chance_per_collision": [-30.3, -24.8, -21.2, -18.6], "ωB97M-V_limited_at_300_°C_by": "a saddle", "ωB97M-V_tunnelling_factor_at_the_highest_saddle": [1.2, 1.1, 1.1, 1.1]}, "run_times": ["search over shapes, conformers and spins, with the learned potential OrbMol-v2, 4 runs (2 to 11 atoms): 9 to 17 s each on 4 vCPUs (AMD EPYC, Intel Xeon).", "ωB97X-D3(BJ) relaxations and vibrations, and single points in four functionals, in PySCF, 2 runs (8 to 11 atoms): 155 to 169 s each on 8 vCPUs (AMD EPYC, Intel Xeon).", "ωB97X-D3(BJ) relaxations and vibrations, and single points in four functionals, in PySCF, 2 runs (2 to 5 atoms): 8 to 15 s each on 4 vCPUs (AMD EPYC).", "search for a reaction's path, with the learned potential OrbMol-v2, 2 runs (13 atoms): 226 to 530 s each on 16 vCPUs (AMD EPYC).", "ωB97X-D3(BJ) saddle search and vibrations, and single points in four functionals, in PySCF (13 atoms): 1,611 s on 8 vCPUs (AMD EPYC).", "CCSD(T) in a triple-zeta basis, and MP2 in that and a quadruple-zeta one, in PySCF (13 atoms): 743 s on 16 vCPUs (AMD EPYC).", "CCSD(T) in a triple-zeta basis, and MP2 in that and a quadruple-zeta one, in PySCF, 2 runs (8 to 11 atoms): 288 to 628 s each on 8 vCPUs (AMD EPYC).", "CCSD(T) in a triple-zeta basis, and MP2 in that and a quadruple-zeta one, in PySCF, 2 runs (2 to 5 atoms): 4 to 7 s each on 4 vCPUs (AMD EPYC)."]}